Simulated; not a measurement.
{"formula": "Fr3MnH5", "space_group": "I4/mcm", "property": "band gap", "method": {"name": "HSE06, without phonons or spin–orbit coupling, but for the values that name the coupling", "program": "dft", "known_error": "In our tests on 44 magnetic insulators of 3d metals, HSE06 missed the measured gap, mostly an edge of absorption, by 0.7 eV on average, and was usually too wide."}, "notes": ["Whether the gap is direct is judged in the zone of the magnetic cell, which is twice as large as the crystal's primitive cell and folds its bands.", "Excitations within a partly filled d shell can absorb light far below this gap.", "That is with the moments along c, and is only an estimate, since a magnet's band edges may be other states in the two methods.", "The remaining notes are on the crystal's structure and ground state.", "Nearly all the compounds of Fr from which the hull is built are copies of like elements' compounds, so a missing competing phase is likelier than usual.", "r²SCAN+rVV10 can choose the wrong magnetic order, or give one to a crystal that really has none."], "values": {"band_gap_eV": 3.02, "gap_type": "direct", "least_direct_gap_eV": 3.02, "band_gap_with_spin_orbit_eV": 3.01}, "structure": {"cell": {"a": 8.357, "c": 12.608}, "sites": [["Fr", "4a", 0, 0, 0.25], ["Fr", "8h", 0.181, 0.681, 0], ["Mn", "4b", 0, 0.5, 0.25], ["H", "4c", 0, 0, 0], ["H", "16l", 0.1206, 0.6206, 0.333]], "relaxed_in": "r²SCAN+rVV10", "starting_structure": "a guess, made by putting other elements into another crystal's structure, with its cell estimated from like compounds, by learned potentials and a fit to DFT's volumes"}, "ground_state": {"method": "r²SCAN+rVV10", "program": "dft", "energy_above_hull_meV_per_atom": 0, "band_gap_eV": 2.25, "band_gap_with_spin_orbit_eV": 2.24, "magnetic_order": "antiferromagnetic"}, "notes_on_the_results": {"notes": ["The gap with spin–orbit coupling is HSE06's, less the 0.01 eV that the coupling takes from the gap in r²SCAN+rVV10 on this structure."]}, "run_times": {"this_property": ["HSE06 single point with band energies (36 atoms, 4 k-points, bands at 2 k-points, spin-polarised): 59 s on 32 vCPUs (Intel Xeon)."]}}